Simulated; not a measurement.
{"property": "how strain changes a point defect's energies", "host": "monoclinic HfO2", "formula": "HfO2", "defect": "Tc on a site of Hf", "symbol": "Tc_Hf", "method": "Plane-wave PAW DFT, in a supercell of 144 sites with one k-point away from Γ, Gaussian smearing of 0.01 eV and no symmetry, at 0 K and without vibrations, dispersion or spin–orbit coupling. Each charge starts from its own lowest site, structure and spin, which a search of many sites, rebonded shapes and random moves had found in r²SCAN and HSE06, without strain. HSE06 relaxed the atoms to 0.005 eV/Å without strain, and to 0.01 at each strain of the series. DD-r²SCAN and r²SCAN each moved the atoms again, without strain. Each method has its own lattice and elastic constants, and its cutoff's middle is 510 eV in HSE06, 570 eV in DD-r²SCAN and 570 eV in r²SCAN. DD-r²SCAN is a dielectric-dependent global hybrid on r²SCAN, whose 22.0% of exact exchange is the inverse of r²SCAN's optical permittivity. Each relaxed cell was searched for lower electronic states, with an open shell's net spin held. A strained one starts from the unstrained structure and magnetic order, so another form may come lower under strain. Dipoles come from the stress less the perfect supercell's, averaged over the defect's own symmetry. Charged formation energies have Kumagai and Oba's correction, with r²SCAN's static permittivity and its slope in the strain. Their dipoles take the band edge's own slope, in place of the program's estimated offset.", "known_error": "Against measurements, and as a share of their mean size, HSE06 missed the volumes of 12 dopants in Si, Ge, GaAs and diamond by 20% on average, the pressure shifts of 16 levels in Si, Ge, GaAs and InP by 19%, and the traceless dipoles of 6 defects in Si and diamond by 26%, with every clear sign right. Most of those levels' shifts are largely the band's own. No other host was checked, and so no oxide or nitride.", "definitions": "Strain and stress are positive in tension. The conventional cell's a lies along x and its b in the plane of x and y, and tensors are listed as xx, yy, zz, yz, xz and xy. The elastic dipole is minus the formation energy's slope in the strain, with the atoms' chemical potentials fixed. The relaxation volume is that energy's slope in the pressure, where 1 Å³ is 6.24 meV/GPa. It's the crystal's change of volume at a fixed number of sites. An atom's listed neighbours are only its nearest, and may leave out bonds that are over about a tenth longer. A charged defect's values depend on where its electrons go, and have the Fermi level tied to the valence band's top unless they name the conduction band. Where a strain splits either edge, dipoles and slopes take its mean, while the series takes the highest valence state and the lowest conduction one. Under biaxial strain the crystal is a film on the named plane with a free face, and under uniaxial stress a bar along the named direction with free sides, both by linear elasticity. The values hold only for the printed form and its copies under the host's symmetry. Any form on an unlike site or along an unlike bond wasn't strained, though it can lie close in energy and have slopes of the other sign.", "notes": ["By the search it can also take the charge -5, -2, +2 and +3, at which it wasn't strained.", "All the methods share a supercell and k-point that needn't have the host's symmetry. Where an unpaired electron has nearly equal orbitals to choose from, that can pick one or turn the dipole."], "host_crystal": {"space_group": "P2_1/c", "a_b_c_Å": {"HSE06": [5.127, 5.174, 5.302], "DD-r²SCAN": [5.102, 5.164, 5.274], "r²SCAN": [5.113, 5.182, 5.295]}, "β_in_HSE06_degrees": 99.6, "volume_per_atom_Å3": {"HSE06": 11.56, "DD-r²SCAN": 11.42, "r²SCAN": 11.53}, "bulk_modulus_GPa": {"HSE06": 209, "DD-r²SCAN": 202, "r²SCAN": 195}, "elastic_constants_in_HSE06_GPa": {"C11": 358, "C12": 180, "C13": 107, "C15": 45, "C22": 421, "C23": 174, "C25": -9, "C33": 305, "C35": 2, "C44": 97, "C46": -11, "C55": 101, "C66": 141}, "band_gap_eV": {"HSE06": 5.72, "DD-r²SCAN": 6.59, "r²SCAN": 4.59}, "gap_under_pressure_meV_per_GPa": {"HSE06": 0.4, "DD-r²SCAN": 7.8, "r²SCAN": 5.4}, "dipole_to_add_per_unit_charge_for_the_conduction_band_in_HSE06_eV": [0.9, 1.7, -2.1, 0.0, -2.7, 0.0]}, "states": [{"charge": 1, "net_spin_μB": 2, "structure_in_HSE06": {"point_group_within_0.04_Å": "1", "in_words": "One Tc has 7 O at 1.93 to 2.15 Å, and lies on a site of Hf, which in the perfect crystal has 7 neighbours at a mean 2.15 Å. The largest moments, in μB, are 1.58 on Tc and 0.11 on O.", "nearest_atoms_Å": ["Tc 0.00 0.00 0.00", "O 1.59 -1.06 0.22", "O 1.16 1.40 -0.74", "O 0.73 0.66 1.73", "O -1.51 1.06 0.91", "O -0.60 -1.42 -1.40", "O -1.07 0.96 -1.56", "O -1.03 -1.50 1.14"]}, "Bader_charges_and_volumes_in_HSE06": "Tc +2.43 e and 9.8 Å³; the perfect host's Hf +2.77 e and 9.8 Å³; the perfect host's O -1.39 e and 12.5 Å³", "elastic_dipole_eV": {"HSE06": [-10.2, -7.6, -6.1, 0.8, -0.8, -1.1], "DD-r²SCAN": [-10.5, -7.6, -6.8, 0.9, -0.8, -1.0], "r²SCAN": [-9.2, -6.3, -5.9, 0.8, -0.8, -1.0]}, "relaxation_volume_Å3": {"HSE06": -6.0, "DD-r²SCAN": -6.5, "r²SCAN": -5.9}, "relaxation_volume_with_the_Fermi_level_at_the_conduction_band_Å3": {"HSE06": -5.9, "DD-r²SCAN": -5.3, "r²SCAN": -5.0}, "slopes_of_the_formation_energy": {"meV_per_%_of_biaxial_strain": {"(0 0 1)": {"HSE06": 119, "DD-r²SCAN": 114, "r²SCAN": 97}}, "meV_per_%_of_strain_under_uniaxial_stress": {"[1 0 0]": {"HSE06": 61, "DD-r²SCAN": 66, "r²SCAN": 58}}}}, {"charge": 0, "net_spin_μB": 3, "structure_in_HSE06": {"point_group_within_0.04_Å": "1", "in_words": "One Tc has 6 O at 1.93 to 2.15 Å, and lies 0.23 Å from a site of Hf, which in the perfect crystal has 7 neighbours at a mean 2.15 Å. The largest moments, in μB, are 2.41 on Tc and 0.11 on O.", "nearest_atoms_Å": ["Tc 0.00 0.00 0.00", "O -1.64 -1.01 -0.11", "O -0.68 0.75 -1.68", "O -1.02 1.49 0.89", "O 1.12 -1.44 -1.01", "O 1.62 1.17 -0.74", "O 0.73 -1.27 1.57"]}, "Bader_charges_and_volumes_in_HSE06": "Tc +2.21 e and 10.8 Å³", "elastic_dipole_eV": {"HSE06": [-1.7, -6.2, -0.2, 0.6, 2.1, 4.4], "DD-r²SCAN": [-1.2, -6.2, 0.4, 0.7, 1.9, 4.4], "r²SCAN": [-0.8, -5.4, 0.5, 0.6, 1.8, 4.2]}, "relaxation_volume_Å3": {"HSE06": -1.5, "DD-r²SCAN": -0.9, "r²SCAN": -0.7}, "slopes_of_the_formation_energy": {"meV_per_%_of_biaxial_strain": {"(0 0 1)": {"HSE06": 84, "DD-r²SCAN": 83, "r²SCAN": 73}}, "meV_per_%_of_strain_under_uniaxial_stress": {"[1 0 0]": {"HSE06": 3, "DD-r²SCAN": -3, "r²SCAN": -3}}}}, {"charge": -1, "net_spin_μB": 2, "structure_in_HSE06": {"point_group_within_0.04_Å": "1", "in_words": "One Tc has 6 O at 2.00 to 2.23 Å, and lies 0.20 Å from a site of Hf, which in the perfect crystal has 7 neighbours at a mean 2.15 Å. The largest moments, in μB, are 1.67 on Tc.", "nearest_atoms_Å": ["Tc 0.00 0.00 0.00", "O -0.69 -0.74 -1.73", "O -1.71 1.05 -0.13", "O -1.09 -1.51 0.92", "O 1.14 1.49 -1.04", "O 0.71 1.35 1.61", "O 1.69 -1.20 -0.83"]}, "Bader_charges_and_volumes_in_HSE06": "Tc +1.79 e and 12.3 Å³", "elastic_dipole_eV": {"HSE06": [3.9, -4.1, 0.3, -0.4, 0.4, -3.2], "DD-r²SCAN": [5.1, -3.9, 2.3, -0.5, 0.0, -3.2], "r²SCAN": [4.6, -3.7, 1.8, -0.5, -0.1, -3.1]}, "relaxation_volume_Å3": {"HSE06": 0.9, "DD-r²SCAN": 2.5, "r²SCAN": 2.2}, "relaxation_volume_with_the_Fermi_level_at_the_conduction_band_Å3": {"HSE06": 0.8, "DD-r²SCAN": 1.3, "r²SCAN": 1.3}, "slopes_of_the_formation_energy": {"meV_per_%_of_biaxial_strain": {"(0 0 1)": {"HSE06": 6, "DD-r²SCAN": 9, "r²SCAN": 8}}, "meV_per_%_of_strain_under_uniaxial_stress": {"[1 0 0]": {"HSE06": -53, "DD-r²SCAN": -66, "r²SCAN": -60}}}}], "levels": [{"transition": "(+1/0)", "above_the_valence_band_eV": {"HSE06": 1.91, "DD-r²SCAN": 2.2, "r²SCAN": 1.43}, "growth_of_its_distance_from_the_valence_band_meV_per_GPa": {"HSE06": 28, "DD-r²SCAN": 35, "r²SCAN": 32}, "growth_of_its_distance_from_the_conduction_band_meV_per_GPa": {"HSE06": -28, "DD-r²SCAN": -27, "r²SCAN": -27}}, {"transition": "(0/-1)", "above_the_valence_band_eV": {"HSE06": 3.89, "DD-r²SCAN": 4.44, "r²SCAN": 3.33}, "growth_of_its_distance_from_the_valence_band_meV_per_GPa": {"HSE06": 15, "DD-r²SCAN": 21, "r²SCAN": 18}, "growth_of_its_distance_from_the_conduction_band_meV_per_GPa": {"HSE06": -15, "DD-r²SCAN": -13, "r²SCAN": -13}}], "agreement_of_the_methods": "Each of the defect's volumes and slopes has 3 methods. Of the 14 that aren't close to zero, they agree on every sign, and their range is a median 19% of the largest size. They agree on the order of the charges' volumes.", "series_in_HSE06": {"hydrostatic_pressure": {"volume_change_%": [-1.5, 0.0, 1.5], "pressure_GPa": [3.05, 0.0, -3.16], "band_gap_eV": [5.732, 5.718, 5.723], "charge_+1": {"change_in_formation_energy_meV": [-122, 0, 109], "the_same_at_the_conduction_band_meV": [-108, 0, 114], "mean_distance_from_Tc_to_its_7_nearest_O_Å": [2.033, 2.041, 2.05]}, "charge_0": {"change_in_formation_energy_meV": [-25, 0, 31], "mean_distance_from_Tc_to_its_6_nearest_O_Å": [2.04, 2.046, 2.052]}, "charge_-1": {"change_in_formation_energy_meV": [30, 0, -8], "mean_distance_from_Tc_to_its_6_nearest_O_Å": [2.106, 2.115, 2.124]}, "(+1/0)_above_the_valence_band_eV": [2.011, 1.915, 1.837], "(0/-1)_above_the_valence_band_eV": [3.943, 3.887, 3.849]}, "biaxial_strain_on_(0 0 1)": {"strain_%": [-2.0, -1.0, 0.0, 1.0, 2.0], "stress_GPa": [-8.91, -4.41, 0.0, 4.24, 8.28], "volume_change_per_unit_strain": 1.08, "band_gap_eV": [5.882, 5.782, 5.718, 5.67, 5.63], "rise_of_the_valence_top_beyond_its_mean_slope_meV": [-37, -8, 0, -7, -28], "charge_+1": {"change_in_formation_energy_meV": [-299, -132, 0, 104, 183], "the_same_at_the_conduction_band_meV": [-136, -68, 0, 56, 95], "mean_distance_from_Tc_to_its_7_nearest_O_Å": [2.029, 2.034, 2.041, 2.048, 2.055]}, "charge_0": {"change_in_formation_energy_meV": [-183, -88, 0, 79, 149], "mean_distance_from_Tc_to_its_6_nearest_O_Å": [2.026, 2.036, 2.046, 2.055, 2.064]}, "charge_-1": {"change_in_formation_energy_meV": [-2, -5, 0, 6, 13], "mean_distance_from_Tc_to_its_6_nearest_O_Å": [2.091, 2.103, 2.115, 2.126, 2.137]}, "(+1/0)_above_the_valence_band_eV": [2.031, 1.958, 1.915, 1.89, 1.881], "(0/-1)_above_the_valence_band_eV": [4.068, 3.97, 3.887, 3.814, 3.751]}, "uniaxial_stress_along_[1 0 0]": {"strain_%": [-1.0, 0.0, 1.0], "stress_GPa": [-2.48, 0.0, 2.59], "volume_change_per_unit_strain": 0.49, "band_gap_eV": [5.737, 5.718, 5.7], "charge_+1": {"change_in_formation_energy_meV": [-60, 0, 59], "the_same_at_the_conduction_band_meV": [-42, 0, 41], "mean_distance_from_Tc_to_its_7_nearest_O_Å": [2.039, 2.041, 2.043]}, "charge_0": {"change_in_formation_energy_meV": [-2, 0, 4], "mean_distance_from_Tc_to_its_6_nearest_O_Å": [2.044, 2.046, 2.048]}, "charge_-1": {"change_in_formation_energy_meV": [53, 0, -52], "mean_distance_from_Tc_to_its_6_nearest_O_Å": [2.112, 2.115, 2.118]}, "(+1/0)_above_the_valence_band_eV": [1.973, 1.915, 1.859], "(0/-1)_above_the_valence_band_eV": [3.942, 3.887, 3.832]}}, "run_times": ["HSE06 relaxation and search for lower states of the perfect supercell, in the DFT code (144 atoms): 42 s on one H200.", "HSE06 relaxation and search for lower states, in the DFT code, 3 runs (144 atoms): 39 to 75 s each on one H100.", "HSE06 relaxations and searches for lower states under strain of the perfect supercell, in the DFT code, 2 runs (144 atoms): 76 to 92 s each on one H200.", "HSE06 relaxations and searches for lower states under strain of the perfect supercell, in the DFT code (144 atoms): 138 s on one H100.", "HSE06 relaxations and searches for lower states under strain, in the DFT code, 3 runs (144 atoms): 229 to 524 s each on one H100.", "DD-r²SCAN relaxation and search for lower states of the perfect supercell, in the DFT code (144 atoms): 56 s on one H200.", "DD-r²SCAN relaxation and search for lower states, in the DFT code, 3 runs (144 atoms): 57 to 118 s each on one H100.", "r²SCAN relaxation and search for lower states of the perfect supercell, in the DFT code (144 atoms): 178 s on 16 vCPUs (AMD EPYC).", "r²SCAN relaxation and search for lower states, in the DFT code, 3 runs (144 atoms): 215 to 531 s each on 16 vCPUs (AMD EPYC, Intel Xeon)."]}